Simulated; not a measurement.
{"property": "segregation of a dopant, solute or vacancy to a planar fault", "host": "GaSb", "host_structure": "zinc-blende", "fault": "antiphase boundary on (1 1 0)", "guest": "Ge on a site of Ga, at a charge of +1", "series": ["Guests on sites of Ga at the antiphase boundary on (1 1 0) in zinc-blende GaSb"], "definition": "A segregation energy is that of the cell with the guest at a site, less that with it at the reference, 7.6 Å from the fault's middle. A negative one means that the fault binds the guest. The two elements change places across the boundary, so that as built like atoms bond, as many of each. The cell has a uniform background of opposite charge, and no free carriers. The record is for this charge alone, which needn't be the stable one.", "method": "r²SCAN in VASP 6.6.1, with plane waves and PAW, in a fixed periodic cell of 128 sites, in which the faults lie 17 Å apart and the guest 10.6 Å from its images. The learned potential PET-MAD, which knows no charge, relaxed 16 starts, with the guest or its neighbours pushed off each site. r²SCAN relaxed every atom, from each ideal site, shaken and without symmetry. It took the PAW files Sb_GW, Ga and Ge_d, and our own optimiser moved the atoms. Any Bader charges are critic2's, on VASP's grid, and any moments are within the PAW spheres. The plane waves had a cutoff of 390 eV, with Gaussian smearing of 0.01 eV, and energies are taken to zero width. The k-mesh was 2×2×1, shifted off Γ. Each final structure was run with and without spin, unless it had closed shells and a gap of over 0.4 eV, and the lower state kept. HSE06 and PBEsol repeated the main sites as single points on r²SCAN's structures, at 390 and 390 eV. The structures were scaled by 0.999 for PBEsol, which brings the pure host to that functional's own volume. HSE06 began from r²SCAN's spin, at the one k-point (¼, ¼, ¼) and with a coarser grid for the orbitals, and its energies add r²SCAN's change from those to its own mesh and grid. There is no spin–orbit coupling, and no vibration or temperature. Neighbours are listed out to 3.24 Å, or to 1.22 times the nearest one's distance if that is more. The clean fault's and the perfect crystal's values are from smaller cells, with their own meshes and cutoffs. VASP's warning BRMIX is harmless where it comes from starting a charged cell with neutral atoms' densities.", "known_errors": "No segregation energy has been checked against a measurement. Wider or longer cells moved ten guests' energies by 0.003 eV (3%) on average, and at most by 0.019. A search with about three times the starts, and harder shakes, changed one of 32 cases drawn at random by over 0.01 eV: an interstitial H, by 0.08. None of those guests had a lone pair. Any checks and tests that are quoted were made in another program, our DFT code, on like cells. On 33 cases in semiconductors, the two programs' segregation energies differed on average by 0.005 eV (2%) in r²SCAN and 0.004 (2%) in HSE06, and at most by 0.04 of 1.5 eV.", "segregation_energy_on_the_site_nearest_the_fault's_middle_eV": {"r2SCAN": -0.267, "HSE06": -0.271, "PBEsol": -0.232}, "agreement": "The methods agree on the sign. They span 0.039, or 15% of their mean size.", "sites": [{"height_ang": -0.99, "segregation_energy_eV": {"r2SCAN": -0.267, "HSE06": -0.271, "PBEsol": -0.232}, "r2SCAN": {"without_the_guest": {"neighbours_ang": "1 Ga at 2.433, 3 Sb at 2.671"}, "neighbours_ang": "1 Ga at 2.495, 1 Sb at 2.680, 2 Sb at 2.688", "move_off_the_site_ang": 0.0, "bader_charge_e": 0.0, "gap_on_a_mesh_that_misses_the_band_edges_eV": 0.93}}, {"height_ang": -3.27, "segregation_energy_eV": {"r2SCAN": 0.011, "HSE06": 0.013, "PBEsol": 0.012}, "r2SCAN": {"without_the_guest": {"neighbours_ang": "2 Sb at 2.652, 1 Sb at 2.658, 1 Sb at 2.670"}, "neighbours_ang": "3 Sb at 2.677, 1 Sb at 2.686", "move_off_the_site_ang": 0.02, "bader_charge_e": 0.0, "gap_on_a_mesh_that_misses_the_band_edges_eV": 0.77}}, {"height_ang": -5.43, "segregation_energy_eV": {"r2SCAN": -0.011}, "r2SCAN": {"without_the_guest": {"neighbours_ang": "4 Sb at 2.655"}, "neighbours_ang": "2 Sb at 2.674, 2 Sb at 2.679", "move_off_the_site_ang": 0.01, "bader_charge_e": 0.0, "gap_on_a_mesh_that_misses_the_band_edges_eV": 0.84}}, {"height_ang": -7.59, "role": "the reference", "stands_at_eV": 0.0, "r2SCAN": {"without_the_guest": {"neighbours_ang": "4 Sb at 2.656"}, "neighbours_ang": "3 Sb at 2.676, 1 Sb at 2.681", "move_off_the_site_ang": 0.01, "bader_charge_e": 0.0, "gap_on_a_mesh_that_misses_the_band_edges_eV": 0.86}}], "clean_fault_r2SCAN": {"energy_mJ_per_m2": 201, "expansion_along_the_normal_ang": 0.016, "volume_for_each_site_ang3": 28.86}, "perfect_crystal_r2SCAN": {"space_group": "F-43m (216)", "unstrained_cell_to_which_the_indices_refer": {"a_ang": 6.133, "b_ang": 6.133, "c_ang": 6.133, "alpha": 90.0, "beta": 90.0, "gamma": 90.0}, "bulk_modulus_at_fixed_shape_and_sites_GPa": 54, "unstrained_gap_on_its_own_denser_mesh_eV": 0.44}, "structures_r2SCAN": {"about": "The atoms are those nearest the guest, in Å from it, with z along the fault's normal.", "cell_ang": [[8.673, -6.133, 0.0], [8.673, 6.133, 0.0], [0.0, 0.0, 34.724]], "at_a_height_of_-0.99_ang": ["Ge 0.000 0.000 0.000", "Ga 0.000 -1.452 2.030", "Sb 0.000 -1.423 -2.270", "Sb 2.184 1.557 -0.182", "Sb -2.184 1.557 -0.183", "Sb 0.000 0.009 4.248", "Sb 2.182 -2.978 2.150", "Sb -2.182 -2.978 2.150", "Ga -2.194 -2.952 -2.279", "Ga 2.194 -2.952 -2.279", "Ga 4.348 -0.041 0.006", "Ga -4.348 -0.041 0.005", "Sb -2.154 3.148 2.172", "Sb 2.155 3.148 2.172", "Ga 0.001 0.122 -4.457", "Ga 2.143 3.189 -2.321", "Ga -2.142 3.189 -2.321"], "at_the_reference": ["Ge 0.000 0.000 0.000", "Sb 0.000 -1.534 -2.191", "Sb -0.001 -1.538 2.191", "Sb -2.183 1.551 -0.003", "Sb 2.185 1.552 -0.003", "Ga -2.146 3.069 2.201", "Ga 2.147 3.069 2.202", "Ga -4.344 -0.031 0.002", "Ga 4.345 -0.032 0.002", "Ga 0.000 0.056 4.347", "Ga -2.147 3.072 -2.204", "Ga 2.147 3.072 -2.205", "Ga -2.192 -3.071 -2.165", "Ga 2.193 -3.073 2.161", "Ga 2.193 -3.070 -2.165", "Ga -2.194 -3.073 2.161", "Ga 0.001 0.036 -4.362"]}, "run_times": ["r²SCAN relaxation of the perfect crystal, in VASP (2 atoms): 129 s on 16 vCPUs (AMD EPYC).", "a search of a boundary's structures on the learned potential PET-MAD (32 atoms): 47 s on 16 vCPUs (AMD EPYC).", "r²SCAN relaxation of a fault, with single points of it and of the perfect crystal, in VASP (32 atoms): 2,581 s on 32 vCPUs (AMD EPYC).", "a search of a guest's sites and forms on the learned potential PET-MAD (128 atoms): 49 s on 16 vCPUs (AMD EPYC).", "r²SCAN runs of the wide cell without a guest, in VASP, 2 runs (128 atoms): 943 to 2,312 s each on 32 vCPUs (AMD EPYC).", "r²SCAN relaxation and single point of a guest at one site, in VASP, 4 runs (128 atoms): 1,310 to 2,764 s each on 32 vCPUs (AMD EPYC).", "HSE06 single points on r²SCAN's structures, in VASP, 3 runs (128 atoms): 1,120 to 2,437 s each on 32 vCPUs (AMD EPYC).", "PBEsol search for the perfect crystal's volume, in VASP (2 atoms): 32 s on 16 vCPUs (AMD EPYC).", "PBEsol single points on r²SCAN's structures, in VASP, 3 runs (128 atoms): 161 to 385 s each on 32 vCPUs (AMD EPYC, Intel Xeon)."]}